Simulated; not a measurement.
{"property": "local vibrational modes of a defect", "host": "4H-SiC", "formula": "SiC", "defect": "an interstitial F paired with an interstitial O", "symbol": "F_i–O_i", "charge": "-1", "space_group_of_the_host": "P6_3mc", "series": ["Local modes of an interstitial O paired with another defect, in 4H-SiC", "Local modes of F_i–O_i in 4H-SiC, by charge", "Local modes of F_i–O_i(-1) across hosts"], "method": "Every value is calculated by DFT, and not measured, in the plane-wave PAW program VASP 6.6.1, and is in the meta-GGA r²SCAN unless it's under another method's name. The cell has 96 sites, on the lattice of r²SCAN in our DFT code, with one mean-value k-point, a cutoff of 500 eV and the PAW files C_GW_new, F_GW_new, O_GW_new and Si. Its charge has a uniform background, and its forces no correction for that. Each run began with a rough one in PBEsol, from neutral atoms, whose mismatch in charge can set off a BRMIX warning there. The form and spin that it starts from were the lowest at this charge in HSE06, in a search of many sites, shapes and spins in our DFT code, on an earlier build, in which this charge is stable for some Fermi levels. That leaves out states whose carrier spreads into the host's bands. Such a search misses a lower form in about 4% of cases. r²SCAN relaxed that start, and moved each light atom (O#1 and F#2) by ±0.02 Å along three axes. The other force constants began as the perfect supercell's in r²SCAN, with guessed springs for new bonds. Those that a local mode needs were then calculated, by further moves along it, until at least 95% of it lay along calculated moves. That analysis is by our own code. To compare methods, the screened hybrid HSE06 and the GGAs PBEsol and RPBE were each set to relax the defect in that cell, and to move it there along the highest of those modes, up to three (only the highest of a degenerate set), allowing for a small change in their shape. All keep that one lattice. Each method's own would change its values. There is no dispersion term, spin–orbit coupling, temperature or zero-point expansion of the lattice.", "lab_check": "For modes of heavier atoms, r²SCAN passed a check against 45 measured lines in semiconductors, with none in an oxide. It found no mode for one. Its harmonic values of the rest were 2.0% off on average and 9% at worst, and its changes between defects in one host were 8% off, with the right sign in 269 of the 270 that were over 3%. HSE06 was about 2% off, and PBEsol and RPBE 3 to 4% too low. Over both H and heavier atoms, 45 isotope shifts were 4.6% off. Most of the measured lines were read in abstracts, reviews and tables, and no mode in a gap of the host's bands was among them.", "known_error": "In 95 defects in oxides, nitrides and other crystals with wide gaps, a cell of about twice this size changed local modes by 0.5% on average and 2.6% at most, but for one that relaxed otherwise. A 2×2×2 k-mesh changed those of about 120 defects by 0.2% on average and 3% at most. Harder PAW files at 950 eV changed 115 defects' modes by 0.5% on average and 7% at most. Moving every atom changed three defects' by at most 0.2%. A mode near a band's edge can count as local in one cell and not in another, and one can be missed if it's weakly localised, above all in a gap, or if it lies mostly on a displaced neighbour. Under 1,000 cm⁻¹ HSE06's values, which come from its forces, are now and then rough. ", "definitions": "A local mode here lies outside the perfect crystal's phonon bands (over 1% above their top, or in a gap and 2.5% clear of them), and has at least 30% of its kinetic energy on the light atoms and their neighbours. The defect's other atoms may have modes of their own, which are given apart, and only where they were calculated and lie over 2% above the bands. The point group is that of the atoms within about 3 Å of the defect, to 0.05 Å. Modes that it makes degenerate are given as one, at their mean, since the cell's shape and its k-points can split them, and can lower the point group too. Wavenumbers are harmonic unless they're called anharmonic, and are for each element's commonest isotope. Whether a mode shows in infrared absorption or Raman scattering isn't calculated. A light atom's force constants and own wavenumbers are with every other atom held, along its three principal axes, and aren't lines of a spectrum. Its quartiles are those of the wavenumbers among which its kinetic energy along that axis is shared once all atoms move. Inside the host's bands these are rough, since they rest mostly on the perfect crystal's force constants, and are no sharp lines. A small v is a vacancy.", "structure_in_r²SCAN": {"shape": "One O lies 0.98 Å from a 4-fold site of C, with 1 C at 1.43 Å and 2 Si at 1.63 to 1.90 Å. One F lies between the sites, with 3 Si at 1.85 to 2.00 Å, 1 O at 2.21 Å and 5 C at 2.28 to 2.33 Å. Those two atoms are 2.21 Å apart. Of the host's other atoms, these have drawn apart: Si–C from 1.90 to 2.77 Å.", "point_group": "Cs", "atoms_Å": {"O#1": "0.000 0.000 0.000", "F#2": "-0.003 -2.167 -0.438", "C#3": "-0.006 -0.655 1.274", "Si#4": "-0.004 -0.646 -1.494", "Si#5": "-0.004 1.187 1.481", "Si#6": "1.517 -3.249 -1.140", "Si#7": "-1.528 -3.250 -1.141", "C#8": "-1.638 -1.490 -1.919", "C#9": "1.629 -1.490 -1.921"}, "largest_force_left_eV/Å": 0.007}, "electrons_in_r²SCAN": {"net_spin_μB": 0, "least_gap_within_one_spin_at_the_k_point_eV": 3.05, "energies_of_other_net_spins_above_it_unrelaxed_eV": {"2 μB": 3.03}}, "top_of_the_host's_phonon_bands_in_r²SCAN": "956 cm⁻¹, from the force constants of a perfect cell of 160 sites. Those lack the long-range field of the longest longitudinal optical waves, which may lie higher, or in a gap. Without that field a gap among the optical bands can also close, and a mode in it then isn't listed.", "local_modes": [{"r²SCAN_wavenumber_cm⁻¹": 1172, "degeneracy": 1, "lies": "23% above the host's phonon bands", "motion": "O#1 moves to and fro between C#3 and Si#4, lengthening one distance as it shortens the other: an asymmetric stretch.", "shares_of_its_kinetic_energy": {"O#1": 0.56, "C#3": 0.36, "Si#4": 0.04}, "moves_for_a_longest_of_1": {"O#1": "0.00 0.09 -1.00", "C#3": "-0.01 -0.59 0.71", "Si#4": "0.00 0.10 0.17", "Si#5": "0.00 0.08 0.04"}, "changes_of_bonds_with_those_moves": {"O#1–C#3": 1.83, "O#1–Si#4": -1.08, "O#1–Si#5": 0.8, "O#1–F#2": -0.14, "F#2–C#3": 0.12}, "direction_of_O#1's_move": "5° from the c axis", "isotopes_in_r²SCAN": [{"change": "¹⁸O in place of ¹⁶O at O#1", "wavenumber_cm⁻¹": 1136, "shift_cm⁻¹": -36.2}, {"change": "¹³C in place of ¹²C at C#3", "wavenumber_cm⁻¹": 1157, "shift_cm⁻¹": -15.7}], "by_method_cm⁻¹": {"r²SCAN": 1172, "HSE06": 1219, "PBEsol": 1159, "RPBE": 1141}, "methods'_range_as_%_of_their_mean": 6.7}], "light_atoms_in_r²SCAN": [{"atom": "O#1", "neighbours_Å": {"C#3": 1.433, "Si#4": 1.628, "Si#5": 1.898}, "principal_axes": [{"axis": "0.00 0.00 1.00", "force_constant_eV/Å²": 53.8, "own_wavenumber_cm⁻¹": 956, "quartiles_cm⁻¹": [550, 1170, 1170]}, {"axis": "0.01 1.00 0.00", "force_constant_eV/Å²": 25.8, "own_wavenumber_cm⁻¹": 662, "quartiles_cm⁻¹": [600, 630, 780]}, {"axis": "1.00 -0.01 0.00", "force_constant_eV/Å²": 4.13, "own_wavenumber_cm⁻¹": 265, "quartiles_cm⁻¹": [180, 180, 270]}]}, {"atom": "F#2", "neighbours_Å": {"Si#4": 1.852, "Si#6": 1.993, "Si#7": 1.997, "O#1": 2.211, "C#3": 2.284, "C#9": 2.307, "C#8": 2.307}, "principal_axes": [{"axis": "0.01 0.61 -0.79", "force_constant_eV/Å²": 17.6, "own_wavenumber_cm⁻¹": 502, "quartiles_cm⁻¹": [400, 470, 490]}, {"axis": "0.01 -0.79 -0.61", "force_constant_eV/Å²": 14.1, "own_wavenumber_cm⁻¹": 449, "quartiles_cm⁻¹": [300, 410, 490]}, {"axis": "1.00 0.01 0.02", "force_constant_eV/Å²": 11.5, "own_wavenumber_cm⁻¹": 405, "quartiles_cm⁻¹": [260, 310, 430]}]}], "bonds_by_method_Å": {"O#1–C#3": {"r²SCAN": 1.433, "HSE06": 1.418, "PBEsol": 1.426, "RPBE": 1.439}, "F#2–Si#4": {"r²SCAN": 1.852, "HSE06": 1.853, "PBEsol": 1.87, "RPBE": 1.88}}, "host_crystal": {"primitive_cell_Å": ["3.0779 0.0000 0.0000", "-1.5390 2.6655 0.0000", "0.0000 0.0000 10.0772"], "supercell_matrices": {"96 sites": [[4, 2, 0], [-2, 2, 0], [1, 2, 1]]}}, "run_times": ["r²SCAN relaxation, force constants and local modes, in VASP, in the small cell (98 atoms): 2,933 s on 16 vCPUs (AMD EPYC).", "HSE06 relaxation and displacements, in VASP, in the small cell (98 atoms): 2,003 s on 32 vCPUs (AMD EPYC).", "PBEsol relaxation and displacements, in VASP, in the small cell (98 atoms): 282 s on 16 vCPUs (AMD EPYC).", "RPBE relaxation and displacements, in VASP, in the small cell (98 atoms): 284 s on 16 vCPUs (AMD EPYC).", "r²SCAN single point at another spin, in VASP, in the small cell (98 atoms): 175 s on 16 vCPUs (AMD EPYC)."]}